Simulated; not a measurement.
{"material": "Cc Ga₂Se₃(010) on R3m BaTiO₃(11-20)", "family": "junctions of semiconductors and insulators", "design": {"substrate": "BaTiO3 R3m", "film": "Ga2Se3", "fit": 1}, "method": "One abrupt interface between two stoichiometric slabs in vacuum, at 0 K, with the film strained to the substrate. Indices are on the axes of each space group's standard setting. Each crystal was relaxed beforehand in r²SCAN+rVV10 in VASP. The learned potential PET-MAD ranked its faces and endings, and with D3 chose the arrangement, and but for magnetic metals and some other magnets set the film's thinning and inner displacements and each slab's far face, which DFT holds as they are. r²SCAN+rVV10 in our DFT code (PAW, 480 eV, dipole correction) relaxed up to 6 Å on each side of the interface, and the same atoms of each slab alone, for up to three pairs of endings. The values are those of the pair with the highest work of separation less the cost of its two cuts, which is the potential's less what the bare slabs gain in DFT. Band edges are those of the unstrained bulk crystals in HSE06, plus any spin–orbit shift from r²SCAN in VASP, lined up by the atoms' potentials in each slab's middle, and followed to the interface along any field there.", "check_against_measurements": {"summary": "The valence offsets were compared with published measurements on 103 pairs, whatever face was measured, and the conduction offsets on 40, many of them derived from measured gaps. They were 0.91 and 0.93 eV off (root mean square). Half of the valence offsets were within 0.38 eV, but 19 missed by over 1 eV, and the worst by 3.9 eV. Sorted afterwards, those with a face that is said to be made neutral by a partly filled plane, or with a warning of a field, did no better than predicting no change, and those with a gap of over 6 eV were about 1.2 eV off. The work and the dipole are unchecked. About a fifth of the library was added after this comparison: most of its magnets, ordered alloys and semimetals, every crystal of over 24 atoms, and those with Pr, Nd or a noble gas.", "properties": {"valence offset": {"bar": "missed, with a mean error in a change of 0.92 eV, against a bar of 0.35 and 1.76 for predicting no change", "least_change_taken_as_resolved": "0.95 eV"}, "conduction offset": {"bar": "missed, with a mean error in a change of 0.70 eV, against a bar of 0.35 and 1.42 for predicting no change", "least_change_taken_as_resolved": "0.95 eV"}}}, "known_limit": "Our DFT code often warns that a k-mesh, which is shifted off Γ, lacks the crystal's symmetry. For 107 bulk crystals with that warning, the HSE06 gaps were within 0.1 eV of VASP's. Its effect on the slabs is untested.", "warnings": ["Nothing tests how far the two crystals would react in time, or whether this interface could be grown. Other faces, endings or oxygen contents can give very different values."], "caution": "Some of these results are doubtful; see the notes after them.", "substrate": {"formula": "BaTiO3", "space_group": "R3m", "lattice_lengths_A": [5.654, 5.654, 6.944], "face": "(11-20)", "cells_in_the_ending": 1, "outer_planes_before_relaxing": "O, BaTiO at 1.4 Å, O₂ at 2.8 Å (the cut goes through a plane of O₂, and leaves it partly filled, with O)", "on_the_relaxed_bare_face": "each element's outermost atom lies at a depth of 0.0 Å for O, 1.0 Å for Ba and 1.2 Å for Ti", "hse06_gap_eV": 3.67, "r2scan_rvv10_gap_without_spin_orbit_coupling_eV": 2.6, "spin_orbit_coupling_included": true, "bare_ionisation_energy_eV": 7.01, "bare_electron_affinity_eV": 3.35}, "film": {"formula": "Ga2Se3", "space_group": "Cc", "lattice_lengths_A": [6.68, 11.665, 6.658], "face": "(010)", "cells_in_the_ending": 1, "outer_planes_before_relaxing": "GaSe₂, Ga₂Se₂ at 2.0 Å", "on_the_relaxed_bare_face": "each element's outermost atom lies at a depth of 0.0 Å for Se and 0.6 Å for Ga", "note": "The lattice lengths are the unstrained crystal's, and the bare levels the strained film's.", "hse06_gap_eV": 2.06, "r2scan_rvv10_gap_without_spin_orbit_coupling_eV": 1.6, "spin_orbit_coupling_included": true, "bare_ionisation_energy_eV": 5.88, "bare_electron_affinity_eV": 3.82}, "fit": "1 cell of Ga₂Se₃(010) on 2 of BaTiO₃(11-20), with [001] along [2-201], in 45.3 Å² and 110 atoms; the film is strained by +4.5% and +3.0% in the plane and −1.8% along its normal", "values": {"valence_offset_eV": 2.55, "conduction_offset_eV": 0.94, "work_of_separation_J_per_m2": 1.0, "shortest_distance_across_A": 1.88, "interface_dipole_eV": 1.41, "alignment": "staggered (type II), with the lower conduction edge in BaTiO₃ and the higher valence edge in Ga₂Se₃"}, "standard_errors": {}, "definitions": {"valence_offset_eV": "The film's valence edge less the substrate's.", "conduction_offset_eV": "The film's conduction edge less the substrate's.", "work_of_separation_J_per_m2": "The energy to part the interface into two relaxed slabs, with the film still strained.", "shortest_distance_across_A": "The shortest distance between an atom of the substrate and one of the film.", "interface_dipole_eV": "How far joining raises the film's levels against the substrate's, from where a common vacuum level puts them."}, "search": ["the learned potential PET-MAD, with D3's dispersion, relaxed 32 placings, and has a work of separation of 1.01 J/m² for this one", "BaTiO₃ ends, before relaxing and in one cell of its face, in O, BaTiO at 1.4 Å, O₂ at 2.8 Å (the cut goes through a plane of O₂, and leaves it partly filled, with O)", "Ga₂Se₃ ends, before relaxing and in one cell of its face, in GaSe₂, Ga₂Se₂ at 2.0 Å"], "other_endings": [], "bonding": "shortest distance across 1.88 Å (Ga–O, the film's atom first); contacts within 1.17 times their covalent radii and 0.7 Å of both atoms' shortest: Ga–O 2.2 per nm² at 1.88 Å, Se–Ba 4.4 per nm² at 3.28–3.33 Å", "structure": {"cell_A": [[-3.986, 5.664, 0.0], [-4.017, -5.664, 0.0], [0.0, 0.0, 56.0]], "symbols": "O Ba Ti O O O Ba Ti O O O Ba Ti O O O Ba Ti O O O Ba Ti O O O Ba Ti O O O Ba Ti O O O Ba Ti O O O Ba Ti O O O Ba Ti O O O Ba Ti O O O Ba Ti O O O Ba Ti O O O Ba Ti O O Se Se Ga Se Ga Ga Se Ga Se Se Se Se Ga Se Ga Ga Se Ga Se Se Se Se Ga Se Ga Ga Se Ga Se Se Se Se Ga Se Ga Ga Se Ga Se Se", "substrate_atoms": 70, "positions_from_the_learned_potential_A": [[-6.04, -1.43, 6.87], [-4.02, -0.02, 7.9], [-6.01, -2.63, 8.12], [-4.06, -3.0, 8.04], [-6.05, -1.51, 9.53], [-2.04, 1.24, 9.38], [-4.01, -2.84, 10.9], [-1.94, 0.08, 10.84], [-4.08, -0.05, 10.84], [-2.04, 1.34, 12.26], [-6.05, -1.49, 12.3], [-4.0, -0.0, 13.69], [-5.97, -2.78, 13.69], [-4.08, -2.89, 13.69], [-6.05, -1.49, 15.09], [-2.04, 1.34, 15.12], [-4.01, -2.84, 16.52], [-1.96, 0.05, 16.52], [-4.07, -0.06, 16.52], [-2.04, 1.34, 17.92], [-6.05, -1.49, 17.95], [-4.0, -0.0, 19.35], [-5.97, -2.78, 19.35], [-4.08, -2.89, 19.35], [-6.05, -1.52, 20.74], [-2.04, 1.33, 20.84], [-4.0, -2.86, 22.12], [-1.93, 0.02, 22.2], [-4.09, -0.07, 22.2], [-2.05, 1.22, 23.74], [-6.05, -1.52, 23.58], [-4.04, -0.06, 25.26], [-5.95, -2.8, 24.81], [-4.09, -2.98, 24.9], [-6.06, -1.76, 26.39], [-2.04, -1.43, 6.87], [-0.02, -0.02, 7.9], [-2.01, -2.63, 8.12], [-4.04, 2.67, 8.04], [-2.05, -1.51, 9.53], [-6.05, 1.24, 9.38], [-4.0, 2.82, 10.9], [-5.95, 0.08, 10.84], [-0.08, -0.05, 10.84], [-6.04, 1.34, 12.26], [-2.05, -1.49, 12.3], [-3.99, 5.66, 13.69], [-5.96, 2.89, 13.69], [-4.06, 2.77, 13.69], [-2.05, -1.49, 15.09], [-6.04, 1.34, 15.12], [-4.0, 2.83, 16.52], [-5.96, 0.05, 16.52], [-0.07, -0.06, 16.52], [-6.04, 1.34, 17.92], [-2.05, -1.49, 17.95], [-3.99, 5.66, 19.35], [-5.96, 2.89, 19.35], [-4.06, 2.77, 19.35], [-2.05, -1.49, 20.72], [-6.04, 1.35, 20.82], [-4.0, 2.8, 22.14], [-5.94, 0.08, 22.22], [-0.09, -0.07, 22.2], [-6.07, 1.21, 23.67], [-2.05, -1.55, 23.46], [-3.97, 5.56, 25.26], [-1.97, -2.66, 24.9], [-4.07, 2.68, 24.9], [-2.05, -1.43, 26.12], [-5.96, -1.11, 49.13], [-2.03, -0.99, 48.97], [-3.92, 5.57, 48.5], [-3.95, 1.74, 47.2], [-1.94, -2.46, 47.12], [-5.97, -2.37, 47.11], [-3.97, -3.87, 47.0], [-4.14, 0.24, 45.24], [-6.08, -1.08, 45.13], [-1.97, -1.03, 45.12], [-3.96, 1.79, 43.32], [-4.11, -3.88, 43.3], [-2.14, -2.61, 43.23], [-6.01, -1.11, 41.45], [-4.01, -5.28, 41.41], [-3.99, 0.39, 41.31], [-2.01, -1.11, 41.26], [-6.14, -2.61, 39.49], [-4.1, 1.78, 39.43], [-3.98, -3.88, 39.4], [-5.97, -1.04, 37.59], [-2.11, -1.05, 37.57], [-4.15, -5.45, 37.5], [-4.0, 1.72, 35.72], [-2.0, -2.45, 35.68], [-6.0, -2.45, 35.59], [-4.02, -3.95, 35.53], [-4.13, 0.22, 33.76], [-6.11, -1.05, 33.7], [-1.97, -1.04, 33.67], [-3.97, 1.79, 31.87], [-4.09, -3.92, 31.9], [-2.15, -2.61, 31.75], [-6.01, -1.08, 29.95], [-4.01, -5.21, 29.94], [-3.98, 0.34, 29.89], [-1.98, -1.11, 29.8], [-6.01, -2.63, 28.04], [-4.07, 1.81, 28.05], [-3.96, -3.88, 27.97]], "relaxed_positions_A": [[-6.04, -1.43, 6.87], [-4.02, -0.02, 7.9], [-6.01, -2.63, 8.12], [-4.06, -3.0, 8.04], [-6.05, -1.51, 9.53], [-2.04, 1.24, 9.38], [-4.01, -2.84, 10.9], [-1.94, 0.08, 10.84], [-4.08, -0.05, 10.84], [-2.04, 1.34, 12.26], [-6.05, -1.49, 12.3], [-4.0, -0.0, 13.69], [-5.97, -2.78, 13.69], [-4.08, -2.89, 13.69], [-6.05, -1.49, 15.09], [-2.04, 1.34, 15.12], [-4.01, -2.84, 16.52], [-1.96, 0.05, 16.52], [-4.07, -0.06, 16.52], [-2.04, 1.34, 17.92], [-6.05, -1.49, 17.95], [-4.0, -0.0, 19.35], [-5.97, -2.78, 19.35], [-4.08, -2.89, 19.35], [-6.05, -1.51, 20.73], [-2.04, 1.34, 20.82], [-4.0, -2.86, 22.13], [-1.94, 0.03, 22.2], [-4.08, -0.07, 22.19], [-2.05, 1.22, 23.73], [-6.05, -1.51, 23.58], [-4.05, -0.06, 25.25], [-5.96, -2.79, 24.82], [-4.08, -2.96, 24.87], [-6.05, -1.74, 26.37], [-2.04, -1.43, 6.87], [-0.02, -0.02, 7.9], [-2.01, -2.63, 8.12], [-4.04, 2.67, 8.04], [-2.05, -1.51, 9.53], [-6.05, 1.24, 9.38], [-4.0, 2.82, 10.9], [-5.95, 0.08, 10.84], [-0.08, -0.05, 10.84], [-6.04, 1.34, 12.26], [-2.05, -1.49, 12.3], [-3.99, 5.66, 13.69], [-5.96, 2.89, 13.69], [-4.06, 2.77, 13.69], [-2.05, -1.49, 15.09], [-6.04, 1.34, 15.12], [-4.0, 2.83, 16.52], [-5.96, 0.05, 16.52], [-0.07, -0.06, 16.52], [-6.04, 1.34, 17.92], [-2.05, -1.49, 17.95], [-3.99, 5.66, 19.35], [-5.96, 2.89, 19.35], [-4.06, 2.77, 19.35], [-2.05, -1.49, 20.71], [-6.04, 1.35, 20.81], [-4.0, 2.8, 22.14], [-5.94, 0.07, 22.21], [-0.09, -0.07, 22.19], [-6.06, 1.21, 23.66], [-2.05, -1.54, 23.44], [-3.96, 5.57, 25.25], [-1.99, -2.65, 24.89], [-4.07, 2.7, 24.87], [-2.05, -1.42, 26.1], [-5.96, -1.11, 49.12], [-2.04, -0.99, 48.96], [-3.93, 5.56, 48.49], [-3.96, 1.73, 47.19], [-1.95, -2.46, 47.11], [-5.98, -2.37, 47.1], [-3.97, -3.88, 46.99], [-4.14, 0.23, 45.23], [-6.08, -1.09, 45.12], [-1.97, -1.04, 45.11], [-3.96, 1.79, 43.31], [-4.12, -3.89, 43.29], [-2.14, -2.62, 43.22], [-6.01, -1.12, 41.44], [-4.02, -5.29, 41.4], [-4.0, 0.38, 41.3], [-2.01, -1.12, 41.25], [-6.14, -2.62, 39.47], [-4.1, 1.78, 39.41], [-3.98, -3.88, 39.39], [-5.97, -1.04, 37.58], [-2.11, -1.06, 37.56], [-4.15, -5.45, 37.49], [-4.0, 1.72, 35.71], [-2.01, -2.46, 35.67], [-6.01, -2.45, 35.57], [-4.02, -3.95, 35.52], [-4.13, 0.21, 33.75], [-6.11, -1.05, 33.69], [-1.97, -1.05, 33.66], [-3.97, 1.79, 31.85], [-4.09, -3.92, 31.89], [-2.15, -2.61, 31.75], [-6.01, -1.08, 29.94], [-4.02, -5.22, 29.93], [-3.97, 0.34, 29.89], [-1.98, -1.11, 29.78], [-6.0, -2.61, 28.04], [-4.04, 1.79, 28.02], [-3.97, -3.9, 27.94]], "largest_force_eV_per_A": 0.079}, "notes_on_the_results": {"warnings": ["BaTiO₃'s bare levels, and so the dipole, are those of its partly filled plane, and may be far from a real surface's. So may the line-up, where the crystals hardly bond."]}, "run_times": ["structure search with the learned potential PET-MAD and D3 (110 atoms): 298 s on 16 vCPUs (AMD EPYC).", "r²SCAN+rVV10 potentials and edges of a bulk crystal in our DFT code, 2 runs (5 to 10 atoms): 8 to 39 s each on 16 vCPUs (AMD EPYC, Intel Xeon).", "HSE06 band edges of a bulk crystal in our DFT code, 2 runs (5 to 10 atoms): 6 to 19 s each on 16 vCPUs (AMD EPYC).", "r²SCAN+rVV10 relaxation of a slab in our DFT code, 3 runs (40 to 110 atoms): 116 to 829 s each on 16 vCPUs (Intel Xeon).", "r²SCAN+rVV10 single point of a slab in our DFT code, 3 runs (40 to 110 atoms): 50 to 188 s each on 16 vCPUs (AMD EPYC, Intel Xeon)."]}